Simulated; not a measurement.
{"series": "Pairs of N on a site of P with a defect on a site of In in zinc-blende InP, at the charge +2", "what_changes": "the partner", "about": "These values are gathered from the members' own records, and the series may have further members that aren't given here. A pair of members is compared in the methods that have both. The methods disagree on it if two put it in opposite orders, each by more than any stated margin, and it's otherwise too close to tell if one is within that margin. Signs are counted likewise. A percentage is null where the mean size is within the margin. Agreement between methods doesn't show that they're right.", "quantities": [{"quantity": "the relaxation volume with the Fermi level tied to the conduction band's edge, in Å³", "methods_and_checks": ["Plane-wave PAW DFT, from supercells' stresses, with each method on its own lattice. Against measurements, and as a share of their mean size, HSE06 missed the volumes of 12 dopants in Si, Ge, GaAs and diamond by 20% on average, the pressure shifts of 16 levels in Si, Ge, GaAs and InP by 19%, and the traceless dipoles of 6 defects in Si and diamond by 26%, with every clear sign right. Most of those levels' shifts are largely the band's own. No other host was checked, and so no oxide or nitride."], "members": [{"member": "Be on a site of In", "HSE06": 44.8, "DD-r²SCAN": 43.1, "r²SCAN": 42.7}, {"member": "P on a site of In", "note": "In the search this pair lay above its separated parts at every Fermi level, so it isn't bound, and would last only while they can't move.", "HSE06": 0.4, "DD-r²SCAN": -0.2, "r²SCAN": -0.6}], "agreement": {"margin": 0.7, "all methods": {"on_each_member's_sign": {"agree": 1, "disagree": 0, "too_close_to_tell": 1}, "on_each_pair's_order": {"agree": 1, "disagree": 0}}, "DD-r²SCAN against HSE06": {"on_each_member's_sign": {"agree": 1, "disagree": 0, "too_close_to_tell": 1}, "on_each_pair's_order": {"agree": 1, "disagree": 0}, "mean_difference": -1.15, "mean_absolute_difference_as_percent_of_the_mean_size": 5.1, "mean_absolute_difference_in_changes_between_members_as_percent_of_their_mean_size": 2.5}, "r²SCAN against HSE06": {"on_each_member's_sign": {"agree": 1, "disagree": 0, "too_close_to_tell": 1}, "on_each_pair's_order": {"agree": 1, "disagree": 0}, "mean_difference": -1.55, "mean_absolute_difference_as_percent_of_the_mean_size": 6.9, "mean_absolute_difference_in_changes_between_members_as_percent_of_their_mean_size": 2.5}}}]}